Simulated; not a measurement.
{"formula": "Cm2O2Se", "space_group": "P-3m1", "property": "Bader charges", "method": {"name": "r²SCAN, with Bader's analysis of the density", "program": "our DFT code", "known_error": "In our tests on over 100 crystals, our DFT code's and VASP's mean charges of an element differed by 0.01 e in the median, and by about 0.3 e at most, in perchlorates, where our DFT code's match a calculation with all the electrons."}, "notes": ["A Bader charge is not an oxidation state: in a salt it's usually smaller, and in an alloy it also counts how the atoms share the space.", "Our own script averages the atoms' charges, and gives any maximum of the density on a bond between two like atoms of a non-metal or metalloid to those atoms.", "The values leave out spin–orbit coupling.", "The remaining notes are on the crystal's structure and ground state.", "Nearly all the compounds of Cm from which the hull is built are copies of like elements' compounds, so a missing competing phase is likelier than usual.", "The gap in r²SCAN is typically 20 to 30% too narrow, by our tests.", "With spin–orbit coupling a gap in r²SCAN is usually too narrow, so it needn't be nearer the real one than the gap without.", "r²SCAN can choose the wrong magnetic order, or give one to a crystal that really has none."], "structure": {"cell": {"a": 3.95, "c": 6.961}, "sites": [["Cm", "2d", "1/3", "2/3", 0.2879], ["O", "2d", "1/3", "2/3", 0.6247], ["Se", "1a", 0, 0, 0]], "relaxed_in": "r²SCAN", "starting_structure": "a guess, made by putting other elements into another crystal's structure, with its cell estimated from like compounds, by learned potentials and a fit to DFT's volumes"}, "values": {"mean_charges_e": {"Cm": 1.98, "O": -1.35, "Se": -1.26}, "mean_basin_volumes_Å3": {"Cm": 18.3, "O": 14.0, "Se": 29.6}}, "ground_state": {"method": "r²SCAN", "program": "our DFT code", "energy_above_hull_meV_per_atom": 0, "magnetic_order": "antiferromagnetic"}, "run_times": {"this_property": ["Our DFT code, r²SCAN single point with Bader charges (20 atoms, 144 k-points, spin-polarised): 24 s on 16 vCPUs (AMD EPYC)."]}}